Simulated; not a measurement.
{"property": "how strain changes a point defect's energies", "host": "β-Si3N4", "formula": "Si3N4", "defect": "Ti on a site of Si paired with a vacancy of N", "symbol": "Ti_Si–v_N", "method": "Plane-wave PAW DFT, in a supercell of 168 sites with one k-point away from Γ, Gaussian smearing of 0.01 eV and no symmetry, at 0 K and without vibrations, dispersion or spin–orbit coupling. Each charge starts from its own lowest site, structure and spin, which a search of many sites, rebonded shapes and random moves had found in r²SCAN and HSE06, without strain and with an older build. HSE06 relaxed the atoms to 0.005 eV/Å without strain, and to 0.01 at each strain of the series. DD-r²SCAN and r²SCAN each moved the atoms again, without strain. Each method has its own lattice and elastic constants, and its cutoff's middle is 510 eV in HSE06, 570 eV in DD-r²SCAN and 570 eV in r²SCAN. DD-r²SCAN is a dielectric-dependent global hybrid on r²SCAN, whose 24.8% of exact exchange is the inverse of r²SCAN's optical permittivity. Each relaxed cell was searched for lower electronic states, with an open shell's net spin held. A strained one starts from the unstrained structure and magnetic order, so another form may come lower under strain. Dipoles come from the stress less the perfect supercell's, averaged over the defect's own symmetry. Charged formation energies have Kumagai and Oba's correction, with r²SCAN's static permittivity and its slope in the strain. Their dipoles take the band edge's own slope, in place of the program's estimated offset.", "known_error": "Against measurements, and as a share of their mean size, HSE06 missed the volumes of 12 dopants in Si, Ge, GaAs and diamond by 20% on average, the pressure shifts of 16 levels in Si, Ge, GaAs and InP by 19%, and the traceless dipoles of 6 defects in Si and diamond by 26%, with every clear sign right. Most of those levels' shifts are largely the band's own. No other host was checked, and so no oxide or nitride.", "definitions": "Strain and stress are positive in tension. The conventional cell's a lies along x and its b in the plane of x and y, and tensors are listed as xx, yy, zz, yz, xz and xy. The elastic dipole is minus the formation energy's slope in the strain, with the atoms' chemical potentials fixed. The relaxation volume is that energy's slope in the pressure, where 1 Å³ is 6.24 meV/GPa. It's the crystal's change of volume at a fixed number of sites. An atom's listed neighbours are only its nearest, and may leave out bonds that are over about a tenth longer. So these volumes and the series leave out the new site that a vacancy's atom may take elsewhere, which its formation volume and enthalpy would include. A charged defect's values depend on where its electrons go, and have the Fermi level tied to the valence band's top unless they name the conduction band. Where a strain splits either edge, dipoles and slopes take its mean, while the series takes the highest valence state and the lowest conduction one. Under biaxial strain the crystal is a film on the named plane with a free face, and under uniaxial stress a bar along the named direction with free sides, both by linear elasticity. Slopes are for the printed orientation under each equivalent plane or direction. The series takes at each sign the one that lowers the energy most, as if the defect could turn. Each charge is oriented and turned by itself, so the difference of two charges' printed slopes needn't be a level's. The values hold only for the printed form and its copies under the host's symmetry. Any form on an unlike site or along an unlike bond wasn't strained, though it can lie close in energy and have slopes of the other sign.", "notes": ["By the search it can also take the charge -3, -2 and +3, at which it wasn't strained.", "All the methods share a supercell and k-point that needn't have the host's symmetry. Where an unpaired electron has nearly equal orbitals to choose from, that can pick one or turn the dipole."], "host_crystal": {"space_group": "P6_3/m", "a_b_c_Å": {"HSE06": [7.598, 7.598, 2.903], "DD-r²SCAN": [7.566, 7.566, 2.892], "r²SCAN": [7.605, 7.605, 2.906]}, "volume_per_atom_Å3": {"HSE06": 10.36, "DD-r²SCAN": 10.24, "r²SCAN": 10.4}, "bulk_modulus_GPa": {"HSE06": 257, "DD-r²SCAN": 269, "r²SCAN": 254}, "elastic_constants_in_HSE06_GPa": {"C11": 439, "C12": 199, "C13": 116, "C33": 571, "C44": 109, "C66": 120}, "band_gap_eV": {"HSE06": 5.78, "DD-r²SCAN": 7.01, "r²SCAN": 4.99}, "gap_under_pressure_meV_per_GPa": {"HSE06": 13.8, "DD-r²SCAN": 14.1, "r²SCAN": 14.4}, "dipole_to_add_per_unit_charge_for_the_conduction_band_in_HSE06_eV": [-4.3, -4.3, 21.1, 0.0, 0.0, 0.0]}, "states": [{"charge": 1, "net_spin_μB": 0, "structure_in_HSE06": {"point_group_within_0.1_Å": "m", "in_words": "One Ti has 3 N at 1.85 to 1.89 Å, and lies 0.19 Å from a site of Si, which in the perfect crystal has 4 neighbours at a mean 1.73 Å. A site of N, which in the perfect crystal has 3 neighbours at a mean 1.73 Å, is empty, with 1 Ti at 1.58 Å and 2 Si at 1.70 to 1.73 Å from its middle.", "nearest_atoms_Å": ["Ti -0.59 0.52 0.00", "Si 2.19 0.05 0.00", "Si 0.42 -2.25 0.00", "N -0.81 1.53 -1.54", "N -0.80 1.53 1.54", "N -2.15 -0.55 0.00"]}, "Bader_charges_and_volumes_in_HSE06": "Ti +2.04 e and 8.8 Å³; the perfect host's N -2.39 e and 15.7 Å³; the perfect host's Si +3.19 e and 3.2 Å³", "elastic_dipole_eV": {"HSE06": [-0.5, 0.7, 2.6, 0.0, 0.0, -4.9], "DD-r²SCAN": [-0.3, 1.1, 3.1, 0.0, 0.0, -5.1], "r²SCAN": [0.2, 1.5, 3.2, 0.0, 0.0, -4.8]}, "relaxation_volume_Å3": {"HSE06": 0.5, "DD-r²SCAN": 0.7, "r²SCAN": 1.0}, "relaxation_volume_with_the_Fermi_level_at_the_conduction_band_Å3": {"HSE06": 2.7, "DD-r²SCAN": 3.0, "r²SCAN": 3.3}, "slopes_of_the_formation_energy": {"meV_per_%_of_biaxial_strain": {"(0 0 1)": {"HSE06": 9, "DD-r²SCAN": 5, "r²SCAN": -4}}, "meV_per_%_of_strain_under_uniaxial_stress": {"[1 0 0]": {"HSE06": 11, "DD-r²SCAN": 11, "r²SCAN": 8}, "[1 1 0]": {"HSE06": 58, "DD-r²SCAN": 60, "r²SCAN": 53}, "[0 1 0]": {"HSE06": -62, "DD-r²SCAN": -67, "r²SCAN": -65}}}}, {"charge": 0, "net_spin_μB": 1, "structure_in_HSE06": {"point_group_within_0.04_Å": "m", "in_words": "One Ti has 3 N at 1.91 to 2.00 Å and 2 Si at 2.65 to 2.77 Å, and lies 0.36 Å from a site of Si, which in the perfect crystal has 4 neighbours at a mean 1.73 Å. A site of N, which in the perfect crystal has 3 neighbours at a mean 1.73 Å, is empty, with 1 Ti at 1.42 Å and 2 Si at 1.67 to 1.71 Å from its middle. The largest moments, in μB, are 0.61 on Ti.", "nearest_atoms_Å": ["Ti -0.17 -0.69 0.00", "Si 1.71 1.35 0.00", "Si -1.16 1.77 0.00", "N -0.92 -1.50 -1.56", "N -0.92 -1.50 1.56", "N 1.57 -1.69 0.00"]}, "Bader_charges_and_volumes_in_HSE06": "Ti +1.87 e and 9.2 Å³", "elastic_dipole_eV": {"HSE06": [-0.4, 1.9, 4.9, 0.0, 0.0, 1.4], "DD-r²SCAN": [-0.7, 2.5, 5.7, 0.0, 0.0, 1.6], "r²SCAN": [1.4, 2.1, 4.9, 0.0, 0.0, 1.0]}, "relaxation_volume_Å3": {"HSE06": 1.3, "DD-r²SCAN": 1.4, "r²SCAN": 1.7}, "slopes_of_the_formation_energy": {"meV_per_%_of_biaxial_strain": {"(0 0 1)": {"HSE06": 5, "DD-r²SCAN": 4, "r²SCAN": -16}}, "meV_per_%_of_strain_under_uniaxial_stress": {"[1 0 0]": {"HSE06": 18, "DD-r²SCAN": 24, "r²SCAN": 1}, "[1 1 0]": {"HSE06": -24, "DD-r²SCAN": -30, "r²SCAN": -19}, "[0 1 0]": {"HSE06": 10, "DD-r²SCAN": 9, "r²SCAN": 5}}}}, {"charge": -1, "net_spin_μB": 0, "structure_in_HSE06": {"point_group_within_0.1_Å": "m", "in_words": "One Ti has 3 N at 1.96 to 2.08 Å and 2 Si at 2.50 to 2.57 Å, and lies 0.48 Å from a site of Si, which in the perfect crystal has 4 neighbours at a mean 1.73 Å. A site of N, which in the perfect crystal has 3 neighbours at a mean 1.73 Å, is empty, with 1 Ti at 1.28 Å and 2 Si at 1.62 to 1.72 Å from its middle.", "nearest_atoms_Å": ["Ti -0.16 -0.62 0.00", "Si 1.69 1.18 0.00", "Si -1.22 1.65 0.00", "N -0.93 -1.52 -1.55", "N -0.93 -1.52 1.55", "N 1.58 -1.75 0.00"]}, "Bader_charges_and_volumes_in_HSE06": "Ti +1.80 e and 9.2 Å³", "elastic_dipole_eV": {"HSE06": [9.3, -0.4, 6.2, 0.0, 0.0, -0.6], "DD-r²SCAN": [9.7, 0.0, 7.0, 0.0, 0.0, -0.5], "r²SCAN": [10.1, 0.5, 6.6, 0.0, 0.0, -0.7]}, "relaxation_volume_Å3": {"HSE06": 3.1, "DD-r²SCAN": 3.3, "r²SCAN": 3.6}, "relaxation_volume_with_the_Fermi_level_at_the_conduction_band_Å3": {"HSE06": 0.9, "DD-r²SCAN": 1.0, "r²SCAN": 1.3}, "slopes_of_the_formation_energy": {"meV_per_%_of_biaxial_strain": {"(0 0 1)": {"HSE06": -64, "DD-r²SCAN": -68, "r²SCAN": -80}}, "meV_per_%_of_strain_under_uniaxial_stress": {"[1 0 0]": {"HSE06": -88, "DD-r²SCAN": -89, "r²SCAN": -91}, "[1 1 0]": {"HSE06": 23, "DD-r²SCAN": 21, "r²SCAN": 20}, "[0 1 0]": {"HSE06": 9, "DD-r²SCAN": 9, "r²SCAN": 2}}}}], "levels": [{"transition": "(+1/0)", "above_the_valence_band_eV": {"HSE06": 1.87, "DD-r²SCAN": 2.32, "r²SCAN": 1.32}, "growth_of_its_distance_from_the_valence_band_meV_per_GPa": {"HSE06": 5, "DD-r²SCAN": 5, "r²SCAN": 5}, "growth_of_its_distance_from_the_conduction_band_meV_per_GPa": {"HSE06": 9, "DD-r²SCAN": 10, "r²SCAN": 10}}, {"transition": "(0/-1)", "above_the_valence_band_eV": {"HSE06": 2.83, "DD-r²SCAN": 3.47, "r²SCAN": 2.28}, "growth_of_its_distance_from_the_valence_band_meV_per_GPa": {"HSE06": 12, "DD-r²SCAN": 11, "r²SCAN": 12}, "growth_of_its_distance_from_the_conduction_band_meV_per_GPa": {"HSE06": 2, "DD-r²SCAN": 3, "r²SCAN": 3}}], "agreement_of_the_methods": "Each of the defect's volumes and slopes has 3 methods. Of the 20 that aren't close to zero, they differ on the sign of 2 (the biaxial slope for the charge +1 on (0 0 1) and the biaxial slope for the charge 0 on (0 0 1)), and their range is a median 23% of the largest size. They agree on the order of the charges' volumes.", "series_in_HSE06": {"hydrostatic_pressure": {"volume_change_%": [-1.5, 0.0, 1.5], "pressure_GPa": [3.96, 0.0, -3.74], "band_gap_eV": [5.837, 5.784, 5.731], "charge_+1": {"change_in_formation_energy_meV": [2, 0, -23], "the_same_at_the_conduction_band_meV": [56, 0, -75], "mean_distance_from_Ti_to_its_3_nearest_N_Å": [1.856, 1.862, 1.867], "mean_distance_from_an_empty_site_of_N_to_its_neighbours_Å": [1.648, 1.672, 1.697]}, "charge_0": {"change_in_formation_energy_meV": [22, 0, -38], "mean_distance_from_Ti_to_its_3_nearest_N_Å": [1.934, 1.941, 1.948], "mean_distance_from_an_empty_site_of_N_to_its_neighbours_Å": [1.581, 1.601, 1.621]}, "charge_-1": {"change_in_formation_energy_meV": [70, 0, -82], "mean_distance_from_Ti_to_its_3_nearest_N_Å": [1.988, 1.995, 2.003], "mean_distance_from_an_empty_site_of_N_to_its_neighbours_Å": [1.525, 1.541, 1.557]}, "(+1/0)_above_the_valence_band_eV": [1.886, 1.867, 1.851], "(0/-1)_above_the_valence_band_eV": [2.882, 2.835, 2.79]}, "biaxial_strain_on_(0 0 1)": {"strain_%": [-2.0, -1.0, 0.0, 1.0, 2.0], "stress_GPa": [-12.24, -6.02, 0.0, 5.8, 11.34], "volume_change_per_unit_strain": 1.59, "band_gap_eV": [5.433, 5.61, 5.784, 5.918, 5.763], "rise_of_the_valence_top_beyond_its_mean_slope_meV": [2, 1, 0, 1, 4], "charge_+1": {"change_in_formation_energy_meV": [-124, -35, 0, -17, -82], "the_same_at_the_conduction_band_meV": [-475, -209, 0, 117, -103], "mean_distance_from_Ti_to_its_3_nearest_N_Å": [1.853, 1.857, 1.862, 1.867, 1.872], "mean_distance_from_an_empty_site_of_N_to_its_neighbours_Å": [1.611, 1.64, 1.672, 1.706, 1.742]}, "charge_0": {"change_in_formation_energy_meV": [-98, -27, 0, -17, -78], "mean_distance_from_Ti_to_its_3_nearest_N_Å": [1.928, 1.935, 1.941, 1.947, 1.954], "mean_distance_from_an_empty_site_of_N_to_its_neighbours_Å": [1.55, 1.575, 1.601, 1.628, 1.657]}, "charge_-1": {"change_in_formation_energy_meV": [43, 43, 0, -86, -214], "mean_distance_from_Ti_to_its_3_nearest_N_Å": [1.981, 1.988, 1.995, 2.004, 2.013], "mean_distance_from_an_empty_site_of_N_to_its_neighbours_Å": [1.498, 1.519, 1.541, 1.564, 1.586]}, "(+1/0)_above_the_valence_band_eV": [1.892, 1.875, 1.867, 1.867, 1.872], "(0/-1)_above_the_valence_band_eV": [2.976, 2.905, 2.835, 2.766, 2.698]}, "uniaxial_stress_along_[1 0 0]_unless_another_is_named": {"strain_%": [-1.0, 0.0, 1.0], "stress_GPa": [-3.38, 0.0, 3.43], "volume_change_per_unit_strain": 0.46, "band_gap_eV": [5.732, 5.784, 5.831], "charge_+1": {"direction": ["[1 1 0]", null, "[0 1 0]"], "change_in_formation_energy_meV": [-68, 0, -66], "the_same_at_the_conduction_band_meV": [-120, 0, -19], "mean_distance_from_Ti_to_its_3_nearest_N_Å": [1.861, 1.862, 1.864], "mean_distance_from_an_empty_site_of_N_to_its_neighbours_Å": [1.657, 1.672, 1.677]}, "charge_0": {"direction": ["[1 0 0]", null, "[1 1 0]"], "change_in_formation_energy_meV": [-32, 0, -29], "mean_distance_from_Ti_to_its_3_nearest_N_Å": [1.942, 1.941, 1.947], "mean_distance_from_an_empty_site_of_N_to_its_neighbours_Å": [1.59, 1.601, 1.607]}, "charge_-1": {"direction": ["[1 1 0]", null, "[1 0 0]"], "change_in_formation_energy_meV": [-30, 0, -105], "mean_distance_from_Ti_to_its_3_nearest_N_Å": [1.987, 1.995, 1.992], "mean_distance_from_an_empty_site_of_N_to_its_neighbours_Å": [1.538, 1.541, 1.553]}, "(+1/0)_above_the_valence_band_eV": [1.903, 1.867, 1.904], "(0/-1)_above_the_valence_band_eV": [2.836, 2.835, 2.759]}}, "run_times": ["HSE06 relaxation and search for lower states of the perfect supercell, in the DFT code (168 atoms): 25 s on one H200.", "HSE06 relaxation and search for lower states, in the DFT code, 3 runs (167 atoms): 26 to 34 s each on one H100.", "HSE06 relaxations and searches for lower states under strain of the perfect supercell, in the DFT code, 4 runs (168 atoms): 36 to 72 s each on one H200.", "HSE06 relaxations and searches for lower states under strain of the perfect supercell, in the DFT code (168 atoms): 38 s on one H100.", "HSE06 relaxations and searches for lower states under strain, in the DFT code, 3 runs (167 atoms): 158 to 249 s each on one H100.", "DD-r²SCAN relaxation and search for lower states of the perfect supercell, in the DFT code (168 atoms): 33 s on one H100.", "DD-r²SCAN relaxation and search for lower states, in the DFT code, 3 runs (167 atoms): 37 to 57 s each on one H100.", "r²SCAN relaxation and search for lower states of the perfect supercell, in the DFT code (168 atoms): 95 s on 8 vCPUs (AMD EPYC).", "r²SCAN relaxation and search for lower states, in the DFT code, 3 runs (167 atoms): 212 to 346 s each on 8 vCPUs (AMD EPYC 9755, Intel Xeon)."]}